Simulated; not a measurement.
{"material": "Pm-3m Ni₃Si(110) on P-3m1 Nd₂O₂S(0001)", "family": "metals on semiconductors and insulators", "design": {"substrate": "Nd2O2S", "film": "Ni3Si", "fit": 1}, "method": "One abrupt interface between two stoichiometric slabs in vacuum, at 0 K, with the film strained to the substrate. Indices are on the axes of each space group's standard setting. Each crystal was relaxed beforehand in r²SCAN+rVV10 in VASP. The learned potential PET-MAD ranked its faces and endings, and with D3 chose the arrangement, and but for magnetic metals and some other magnets set the film's thinning and inner displacements and each slab's far face, which DFT holds as they are. r²SCAN+rVV10 in our DFT code (PAW, 480 eV, dipole correction) relaxed up to 6 Å on each side of the interface, and the same atoms of each slab alone, for up to three pairs of endings. The values are those of the pair with the highest work of separation less the cost of its two cuts, which is the potential's less what the bare slabs gain in DFT. Band edges are those of the unstrained bulk crystals in HSE06, plus any spin–orbit shift from r²SCAN in VASP, lined up by the atoms' potentials in each slab's middle, and followed to the interface along any field there.", "check_against_measurements": {"summary": "The barriers were compared with published measurements on 249 pairs, whatever face was measured and with a pair's two barriers related by its measured gap, and were 0.45 eV off for electrons and 0.53 for holes (root mean square), with the largest misses on wide gaps. Their differences between two substrates under one metal beat predicting none, though for electrons only narrowly without the gaps of over 5 eV, but those between two metals on one substrate didn't: they were 0.44 eV off against 0.38, though 70% of those measured at 0.2 eV or more had the right sign. The works were compared with those of 62 pairs, mostly from liquid drops on ceramics or glass and then raised by 28% (the median by which the solid metals' calculated surface energies exceed their liquids' measured surface tensions), and were 0.76 J/m² too high on average, most of all on nitrides, SiC and diamond, and their differences were worse than predicting none (1.04 against 0.54 J/m²). The dipole is unchecked. Where two metals' barriers were calculated to differ by 0.65 eV or more, the measured difference was typically a third of that, so a ranking of metals is the calculation's, and may not hold in real contacts. The 25 electron barriers that were calculated at 0.6 eV or less, with 1.5 eV or more for holes, were 0.5 eV too low on average. About a fifth of the library was added after this comparison: most of its magnets, ordered alloys and semimetals, every crystal of over 24 atoms, and those with Pr, Nd or a noble gas. Eleven electron barriers with those metals, seven of them Cr's, were then 0.77 eV off, or 0.43 without Cr on BN, which was 2.2 eV too low. Three more were stopped unfinished.", "properties": {"electron barrier": {"bar": "missed, with an error in a change of substrate of 0.63 eV, against a bar of 0.40 and 1.31 for predicting no change", "least_change_taken_as_resolved": "0.65 eV"}, "hole barrier": {"bar": "missed, with an error in a change of substrate of 0.80 eV, against a bar of 0.40 and 1.71 for predicting no change", "least_change_taken_as_resolved": "0.8 eV"}}, "failed": {"a barrier's change between two metals on one substrate": "an error of 0.44 eV, against a bar of 0.40 and 0.38 for predicting no change", "work of separation": "an error in a change of 1.04 J/m², against a bar of 0.45 and 0.54 for predicting no change"}}, "known_limit": "Against measurements of liquid metals on crystals with a gap, this method's works of separation did worse than predicting no change. They are those of ideal, clean faces, and can be many times the measured ones, above all on diamond, SiC and nitrides.", "warnings": ["The 4f electrons of Nd are held in the core, as for a trivalent atom, by pslibrary's PAW files with an added f projector that was set by agreement with VASP.", "In real Nd₂O₂S, 4f levels can lie inside this gap, which may then be narrower by half an eV or more, and neither code has them.", "Nothing tests how far the two crystals would react in time, or whether this interface could be grown. Other faces, endings or oxygen contents can give very different values."], "caution": "Some of these results are doubtful; see the notes after them.", "substrate": {"formula": "Nd2O2S", "space_group": "P-3m1", "lattice_lengths_A": [3.958, 3.958, 6.808], "face": "(0001)", "cells_in_the_ending": 1, "outer_planes_before_relaxing": "O, Nd at 0.6 Å, S at 2.5 Å", "on_the_relaxed_bare_face": "each element's outermost atom lies at a depth of 0.0 Å for O, 0.6 Å for Nd and 2.5 Å for S", "hse06_gap_eV": 3.89, "r2scan_rvv10_gap_without_spin_orbit_coupling_eV": 3.18, "spin_orbit_coupling_included": true, "bare_ionisation_energy_eV": 5.62, "bare_electron_affinity_eV": 1.73}, "film": {"formula": "Ni3Si", "space_group": "Pm-3m", "lattice_lengths_A": [3.458, 3.458, 3.458], "face": "(110)", "cells_in_the_ending": 1, "outer_planes_before_relaxing": "Ni₂, NiSi at 1.2 Å, Ni₂ at 2.4 Å", "on_the_relaxed_bare_face": "each element's outermost atom lies at a depth of 0.0 Å for Ni and 1.1 Å for Si", "note": "The lattice lengths are the unstrained crystal's, and the bare levels the strained film's.", "bare_work_function_eV": 4.44}, "fit": "4 cells of Ni₃Si(110) on 5 of Nd₂O₂S(0001), with [001] along [1-100], in 67.8 Å² and 155 atoms; the film is strained by +1.2% and −0.9% in the plane and +0.2% along its normal", "values": {"electron_barrier_eV": 1.49, "hole_barrier_eV": 2.4, "work_of_separation_J_per_m2": 2.25, "shortest_distance_across_A": 1.89, "interface_dipole_eV": 1.23}, "standard_errors": {}, "definitions": {"electron_barrier_eV": "The substrate's conduction edge less the Fermi level.", "hole_barrier_eV": "The Fermi level less the substrate's valence edge.", "work_of_separation_J_per_m2": "The energy to part the interface into two relaxed slabs, with the film still strained.", "shortest_distance_across_A": "The shortest distance between an atom of the substrate and one of the film.", "interface_dipole_eV": "How far joining raises the film's levels against the substrate's, from where a common vacuum level puts them."}, "search": ["the learned potential PET-MAD, with D3's dispersion, relaxed 30 placings of 3 pairs of endings, and has a work of separation of 2.07 J/m² for this one", "Nd₂O₂S ends, before relaxing and in one cell of its face, in O, Nd at 0.6 Å, S at 2.5 Å", "Ni₃Si ends, before relaxing and in one cell of its face, in Ni₂, NiSi at 1.2 Å, Ni₂ at 2.4 Å", "the potential has no spin, and was given La in place of Nd"], "other_endings": ["in the same DFT with Ni₃Si ending in Ni, NiSi at 1.2 Å, Ni₂ at 2.4 Å (the cut goes through a plane of Ni₂, and leaves it partly filled, with Ni), which ranks 0.47 J/m² behind: electron barrier 1.72 eV, hole barrier 2.17 eV, dipole +0.58 eV and work of separation 2.03 J/m², with a bare work function of 4.03 eV for Ni₃Si and Ni–O nearest across (its joined cell's furthest atom, of Ni, moved 2.29 Å; less sure, for a field in a slab, a rearranged joined cell and a rearranged bare slab)", "in the same DFT with Ni₃Si ending in NiSi, Ni₂ at 1.2 Å, NiSi at 2.4 Å, which ranks 0.69 J/m² behind: electron barrier 1.32 eV, hole barrier 2.58 eV, dipole +1.63 eV and work of separation 1.55 J/m², with a bare work function of 4.67 eV for Ni₃Si and Si–O nearest across (its joined cell's furthest atom, of Si, moved 0.35 Å; less sure, for a field in a slab)"], "bonding": "shortest distance across 1.89 Å (Ni–O, the film's atom first); contacts within 1.17 times their covalent radii and 0.7 Å of both atoms' shortest: Ni–O 10.3 per nm² at 1.89–2.13 Å, Ni–Nd 2.9 per nm² at 2.93–3.61 Å, Si–Nd 1.5 per nm² at 3.55 Å", "structure": {"cell_A": [[0.0, 6.855, 0.0], [-9.894, -3.427, 0.0], [0.0, 0.0, 44.8]], "symbols": "O Nd S Nd O O Nd S Nd O O Nd S Nd O O Nd S Nd O O Nd S Nd O O Nd S Nd O O Nd S Nd O O Nd S Nd O O Nd S Nd O O Nd S Nd O O Nd S Nd O O Nd S Nd O O Nd S Nd O O Nd S Nd O O Nd S Nd O Ni Si Ni Ni Ni Si Ni Ni Ni Si Ni Ni Ni Si Ni Ni Ni Si Ni Ni Ni Si Ni Ni Ni Si Ni Ni Ni Si Ni Ni Ni Si Ni Ni Ni Si Ni Ni Ni Si Ni Ni Ni Si Ni Ni Ni Si Ni Ni Ni Si Ni Ni Ni Si Ni Ni Ni Si Ni Ni Ni Si Ni Ni Ni Si Ni Ni Ni Si Ni Ni Ni Si Ni Ni", "substrate_atoms": 75, "positions_from_the_learned_potential_A": [[-7.92, 2.28, 6.58], [-5.94, 1.14, 7.18], [-7.92, 0.0, 9.17], [-7.92, 2.28, 11.15], [-5.94, 1.14, 11.82], [-7.92, 2.28, 13.58], [-5.94, 1.14, 14.2], [-7.92, -0.0, 16.11], [-7.92, 2.28, 18.02], [-5.94, 1.14, 18.63], [-7.92, 2.28, 20.39], [-5.94, 1.15, 21.05], [-7.93, -0.01, 23.02], [-7.95, 2.27, 24.98], [-6.01, 1.15, 25.48], [-3.96, 2.28, 6.58], [-1.98, 1.14, 7.18], [-3.96, 0.0, 9.17], [-3.96, 2.28, 11.15], [-1.98, 1.14, 11.82], [-3.96, 2.28, 13.58], [-1.98, 1.14, 14.2], [-3.96, -0.0, 16.11], [-3.96, 2.28, 18.02], [-1.98, 1.14, 18.63], [-3.96, 2.28, 20.39], [-1.98, 1.15, 21.06], [-3.97, 0.03, 23.01], [-3.96, 2.28, 25.05], [-1.91, 1.13, 25.46], [-5.94, -1.15, 6.58], [-3.96, 4.57, 7.18], [-5.94, 3.43, 9.17], [-5.94, -1.15, 11.15], [-3.96, 4.57, 11.82], [-5.94, -1.14, 13.58], [-3.96, 4.57, 14.2], [-5.94, 3.43, 16.11], [-5.94, -1.14, 18.02], [-3.96, 4.57, 18.63], [-5.94, -1.14, 20.39], [-3.96, 4.57, 21.05], [-5.95, 3.43, 23.03], [-5.91, -1.12, 24.96], [-3.95, 4.56, 25.44], [-0.0, 2.28, 6.58], [-7.92, -2.29, 7.18], [-0.0, 0.0, 9.17], [-0.01, 2.28, 11.15], [-7.92, -2.28, 11.82], [-0.0, 2.28, 13.58], [-7.92, -2.28, 14.2], [0.0, 0.0, 16.11], [-0.0, 2.28, 18.02], [-7.92, -2.28, 18.63], [-0.0, 2.28, 20.39], [-7.91, -2.29, 21.05], [-9.88, 3.42, 23.01], [-9.86, -1.16, 24.98], [-7.82, -2.36, 25.72], [-1.98, 5.71, 6.58], [-0.01, 4.57, 7.18], [-1.98, 3.43, 9.17], [-1.99, 5.71, 11.15], [-9.89, 1.14, 11.82], [-1.98, 5.71, 13.58], [-9.89, 1.14, 14.2], [-1.98, 3.43, 16.11], [-1.98, 5.71, 18.02], [-9.89, 1.14, 18.63], [-1.98, 5.71, 20.39], [-0.0, 4.56, 21.04], [-1.97, 3.42, 23.02], [-2.0, 5.73, 24.94], [-0.09, 4.5, 25.77], [-5.2, -0.81, 38.22], [-2.73, -0.81, 38.12], [-1.5, 4.33, 37.11], [-3.96, 4.33, 37.11], [-2.73, -0.81, 35.8], [-5.2, -0.81, 35.85], [-3.97, 4.33, 34.62], [-1.48, 4.33, 34.63], [-5.2, -0.81, 33.41], [-2.73, -0.81, 33.41], [-1.49, 4.33, 32.19], [-3.97, 4.33, 32.19], [-2.72, -0.81, 30.98], [-5.21, -0.81, 30.98], [-3.95, 4.37, 29.74], [-1.49, 4.33, 29.75], [-5.28, -0.83, 28.57], [-2.65, -0.84, 28.49], [-1.41, 4.27, 27.37], [-3.93, 4.45, 27.33], [-0.25, 6.05, 38.22], [-7.68, 2.62, 38.12], [-6.45, 0.91, 37.11], [-8.9, 0.91, 37.11], [-7.67, 2.62, 35.8], [-0.25, 6.05, 35.85], [-8.92, 0.91, 34.62], [-6.43, 0.91, 34.63], [-0.25, 6.05, 33.41], [-7.67, 2.62, 33.41], [-6.43, 0.9, 32.18], [-8.91, 0.9, 32.19], [-7.68, 2.62, 30.99], [-0.26, 6.05, 30.97], [-8.92, 0.92, 29.77], [-6.45, 0.94, 29.73], [-0.26, 6.09, 28.56], [-7.69, 2.57, 28.51], [-6.38, 0.98, 27.33], [-8.92, 0.88, 27.4], [-5.2, 2.62, 38.22], [-2.73, 2.62, 38.12], [-1.5, 0.91, 37.11], [-3.96, 0.91, 37.11], [-2.73, 2.62, 35.8], [-5.2, 2.62, 35.85], [-3.97, 0.91, 34.62], [-1.48, 0.91, 34.63], [-5.2, 2.62, 33.41], [-2.73, 2.62, 33.41], [-1.48, 0.91, 32.18], [-3.95, 0.91, 32.22], [-2.74, 2.62, 30.96], [-5.2, 2.63, 30.97], [-4.0, 0.88, 29.83], [-1.54, 0.91, 29.73], [-5.13, 2.65, 28.55], [-2.74, 2.67, 28.47], [-1.55, 0.99, 27.32], [-3.93, 0.8, 27.5], [-0.25, 2.62, 38.22], [-7.68, -0.81, 38.12], [-6.45, 4.33, 37.11], [-8.9, -2.52, 37.11], [-7.67, -0.81, 35.8], [-0.25, 2.62, 35.85], [-8.92, -2.52, 34.62], [-6.43, 4.33, 34.63], [-0.25, 2.62, 33.41], [-7.67, -0.81, 33.41], [-6.44, 4.34, 32.19], [-8.9, -2.52, 32.2], [-7.67, -0.81, 30.95], [-0.25, 2.61, 30.98], [-8.91, -2.54, 29.78], [-6.44, 4.29, 29.76], [-0.23, 2.58, 28.62], [-7.65, -0.75, 28.51], [-6.52, 4.25, 27.37], [-8.84, -2.49, 27.38]], "relaxed_positions_A": [[-7.92, 2.28, 6.58], [-5.94, 1.14, 7.18], [-7.92, 0.0, 9.17], [-7.92, 2.28, 11.15], [-5.94, 1.14, 11.82], [-7.92, 2.28, 13.58], [-5.94, 1.14, 14.2], [-7.92, 0.0, 16.11], [-7.92, 2.28, 18.02], [-5.94, 1.14, 18.63], [-7.92, 2.28, 20.39], [-5.94, 1.15, 21.01], [-7.95, -0.01, 22.95], [-7.95, 2.29, 24.85], [-6.0, 1.17, 25.31], [-3.96, 2.28, 6.58], [-1.98, 1.14, 7.18], [-3.96, 0.0, 9.17], [-3.96, 2.28, 11.15], [-1.98, 1.14, 11.82], [-3.96, 2.28, 13.58], [-1.98, 1.14, 14.2], [-3.96, 0.0, 16.11], [-3.96, 2.28, 18.02], [-1.98, 1.14, 18.63], [-3.96, 2.28, 20.39], [-1.98, 1.15, 21.01], [-3.97, 0.03, 22.91], [-3.98, 2.31, 24.9], [-1.98, 1.15, 25.32], [-5.94, -1.15, 6.58], [-3.96, 4.57, 7.18], [-5.94, 3.43, 9.17], [-5.94, -1.15, 11.15], [-3.96, 4.57, 11.82], [-5.94, -1.14, 13.58], [-3.96, 4.57, 14.2], [-5.94, 3.43, 16.11], [-5.94, -1.14, 18.02], [-3.96, 4.57, 18.63], [-5.94, -1.14, 20.39], [-3.96, 4.57, 21.02], [-5.96, 3.44, 22.93], [-5.92, -1.1, 24.83], [-3.95, 4.6, 25.27], [-0.0, 2.28, 6.58], [-7.92, -2.29, 7.18], [-0.0, 0.0, 9.17], [-0.01, 2.28, 11.15], [-7.92, -2.28, 11.82], [0.0, 2.28, 13.58], [-7.92, -2.28, 14.2], [0.0, 0.0, 16.11], [0.0, 2.28, 18.02], [-7.92, -2.28, 18.63], [0.0, 2.28, 20.39], [-7.91, -2.29, 21.01], [-9.88, 3.42, 22.94], [-9.88, -1.15, 24.87], [-7.82, -2.35, 25.57], [-1.98, 5.71, 6.58], [-0.01, 4.57, 7.18], [-1.98, 3.43, 9.17], [-1.99, 5.71, 11.15], [-9.89, 1.14, 11.82], [-1.98, 5.71, 13.58], [-9.89, 1.14, 14.2], [-1.98, 3.43, 16.11], [-1.98, 5.71, 18.02], [-9.89, 1.14, 18.63], [-1.98, 5.71, 20.39], [-0.0, 4.57, 21.01], [-1.96, 3.43, 22.93], [-2.0, 5.74, 24.8], [-0.1, 4.5, 25.62], [-5.19, -0.82, 38.09], [-2.72, -0.82, 37.99], [-1.49, 4.32, 36.98], [-3.94, 4.32, 36.98], [-2.71, -0.82, 35.67], [-5.18, -0.82, 35.72], [-3.95, 4.32, 34.5], [-1.47, 4.32, 34.5], [-5.19, -0.82, 33.28], [-2.71, -0.82, 33.28], [-1.47, 4.31, 32.06], [-3.96, 4.33, 32.05], [-2.68, -0.81, 30.85], [-5.2, -0.83, 30.83], [-3.93, 4.39, 29.58], [-1.47, 4.31, 29.62], [-5.31, -0.83, 28.43], [-2.62, -0.86, 28.37], [-1.39, 4.26, 27.22], [-3.93, 4.49, 27.16], [-0.24, 6.04, 38.09], [-7.66, 2.61, 37.99], [-6.44, 0.9, 36.98], [-8.89, 0.9, 36.98], [-7.66, 2.61, 35.67], [-0.24, 6.04, 35.72], [-8.9, 0.9, 34.5], [-6.42, 0.9, 34.5], [-0.24, 6.04, 33.28], [-7.66, 2.61, 33.28], [-6.41, 0.89, 32.05], [-8.9, 0.87, 32.06], [-7.68, 2.61, 30.88], [-0.24, 6.05, 30.83], [-8.9, 0.91, 29.63], [-6.44, 0.97, 29.59], [-0.26, 6.07, 28.43], [-7.69, 2.56, 28.38], [-6.35, 1.0, 27.18], [-8.91, 0.88, 27.24], [-5.19, 2.61, 38.09], [-2.72, 2.61, 37.99], [-1.49, 0.9, 36.98], [-3.94, 0.9, 36.98], [-2.71, 2.61, 35.67], [-5.18, 2.61, 35.72], [-3.95, 0.9, 34.5], [-1.47, 0.9, 34.5], [-5.19, 2.61, 33.28], [-2.71, 2.61, 33.28], [-1.46, 0.91, 32.04], [-3.93, 0.89, 32.09], [-2.74, 2.61, 30.81], [-5.17, 2.62, 30.83], [-4.01, 0.85, 29.7], [-1.53, 0.91, 29.58], [-5.06, 2.64, 28.38], [-2.73, 2.67, 28.33], [-1.52, 0.97, 27.16], [-3.88, 0.76, 27.38], [-0.24, 2.61, 38.09], [-7.66, -0.82, 37.99], [-6.44, 4.32, 36.98], [-8.89, -2.53, 36.98], [-7.66, -0.82, 35.67], [-0.24, 2.61, 35.72], [-8.9, -2.53, 34.5], [-6.42, 4.32, 34.5], [-0.24, 2.61, 33.28], [-7.66, -0.82, 33.28], [-6.42, 4.33, 32.06], [-8.89, -2.51, 32.07], [-7.63, -0.82, 30.8], [-0.24, 2.6, 30.83], [-8.89, -2.55, 29.63], [-6.41, 4.25, 29.62], [-0.21, 2.57, 28.46], [-7.65, -0.75, 28.35], [-6.52, 4.24, 27.23], [-8.85, -2.53, 27.23]], "largest_force_eV_per_A": 0.035}, "notes_on_the_results": {"warnings": ["The slab of Nd₂O₂S carries a field, by which its levels are put 0.13 eV higher at the interface than in its middle. The values are less sure for that."]}, "run_times": ["structure search with the learned potential PET-MAD and D3 (155 atoms): 292 s on 16 vCPUs (AMD EPYC).", "r²SCAN+rVV10 potentials and edges of a bulk crystal in our DFT code (5 atoms): 6 s on 16 vCPUs (AMD EPYC).", "HSE06 band edges of a bulk crystal in our DFT code (5 atoms): 36 s on 16 vCPUs (AMD EPYC).", "r²SCAN+rVV10 relaxation of a slab in our DFT code, 7 runs (75 to 155 atoms): 53 to 1,598 s each on 16 vCPUs (AMD EPYC, Intel Xeon).", "r²SCAN+rVV10 single point of a slab in our DFT code, 3 runs (155 atoms): 354 to 403 s each on 60 vCPUs (Intel Xeon).", "r²SCAN+rVV10 single point of a slab in our DFT code, 4 runs (75 to 80 atoms): 86 to 185 s each on 16 vCPUs (AMD EPYC)."]}